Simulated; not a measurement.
{"series": "O replaced by 2 X (6.8 per nm², or 3 for each (1×1) cell of the unreconstructed face), on bare monoclinic ZrO₂(-111)", "what_changes": "the halogen X", "about": "These values are gathered from the members' own records, and the series may have further members that aren't given here. A pair of members is compared in the methods that have both. The methods disagree on it if two put it in opposite orders, each by more than any stated margin, and it's otherwise too close to tell if one is within that margin. Signs are counted likewise. A percentage is null where the mean size is within the margin. Agreement between methods doesn't show that they're right.", "quantities": [{"quantity": "the mean energy of O(surface) + 2 HX(g) → 2 X(surface) + H₂O(g), in eV", "methods_and_checks": ["r²SCAN+rVV10, on the lowest structures that a search on learned potentials and DFT's relaxations found. A mean or a change counts from the starting surface. RPBE, rev-vdW-DF2 and HSE06 are single points on the r²SCAN+rVV10 structures and lattice, and of those only rev-vdW-DF2 has dispersion. The cell keeps the untreated lattice, so a modified layer can be strained. Energies have no zero-point, thermal or spin–orbit terms, and none is a barrier. These values haven't been checked against measurements."], "members": [{"member": "F", "note": "Back bonds broken in the cell, besides those of the atoms that were exchanged: 0. Added atoms that lie beneath a neighbour: 5.", "r²SCAN+rVV10": -1.93, "RPBE": -1.32, "rev-vdW-DF2": -1.66, "HSE06": -1.63}, {"member": "Cl", "note": "Back bonds broken in the cell, besides those of the atoms that were exchanged: 3. Added atoms that lie beneath a neighbour: 5. Atoms other than H, N, O, S and halogens that lie over 1.2 Å from the starting places that they best match: 2 Zr (up to 5.8 Å; 2 lifted by over 1.5 Å, and at most 4.1).", "r²SCAN+rVV10": -0.88, "RPBE": -0.31, "rev-vdW-DF2": -0.74, "HSE06": -0.66}, {"member": "Br", "note": "Back bonds broken in the cell, besides those of the atoms that were exchanged: 3. Added atoms that lie beneath a neighbour: 5. Atoms other than H, N, O, S and halogens that lie over 1.2 Å from the starting places that they best match: 2 Zr (up to 6.2 Å; 2 lifted by over 1.5 Å, and at most 4.3).", "r²SCAN+rVV10": -0.82, "RPBE": -0.15, "rev-vdW-DF2": -0.65, "HSE06": -0.56}], "agreement": {"margin": 0.03, "all methods": {"on_each_member's_sign": {"agree": 3, "disagree": 0}, "on_each_pair's_order": {"agree": 3, "disagree": 0}}, "RPBE against r²SCAN+rVV10": {"on_each_member's_sign": {"agree": 3, "disagree": 0}, "on_each_pair's_order": {"agree": 3, "disagree": 0}, "mean_difference": 0.617, "mean_absolute_difference_as_percent_of_the_mean_size": 51.0, "mean_absolute_difference_in_changes_between_members_as_percent_of_their_mean_size": 9.0}, "rev-vdW-DF2 against r²SCAN+rVV10": {"on_each_member's_sign": {"agree": 3, "disagree": 0}, "on_each_pair's_order": {"agree": 3, "disagree": 0}, "mean_difference": 0.193, "mean_absolute_difference_as_percent_of_the_mean_size": 16.0, "mean_absolute_difference_in_changes_between_members_as_percent_of_their_mean_size": 11.7}, "HSE06 against r²SCAN+rVV10": {"on_each_member's_sign": {"agree": 3, "disagree": 0}, "on_each_pair's_order": {"agree": 3, "disagree": 0}, "mean_difference": 0.26, "mean_absolute_difference_as_percent_of_the_mean_size": 21.5, "mean_absolute_difference_in_changes_between_members_as_percent_of_their_mean_size": 7.2}}}, {"quantity": "the rise of the vacuum level over the slab's inside, in eV", "methods_and_checks": ["r²SCAN+rVV10, on the lowest structures that a search on learned potentials and DFT's relaxations found. A mean or a change counts from the starting surface. RPBE, rev-vdW-DF2 and HSE06 are single points on the r²SCAN+rVV10 structures and lattice, and of those only rev-vdW-DF2 has dispersion. The cell keeps the untreated lattice, so a modified layer can be strained. Energies have no zero-point, thermal or spin–orbit terms, and none is a barrier. These values haven't been checked against measurements. A rebuilt layer's shift of levels depends on the structure that its search ended in, which all the methods share. In 76 such layers a second search moved it by a mean 22% (0.24 eV) in r²SCAN+rVV10, and by up to 2 eV, with a change of sign. It moved 78 plain overlayers' shifts by a mean 4%, and seven of those by 0.05 to 0.5 eV."], "members": [{"member": "F", "r²SCAN+rVV10": 2.2, "RPBE": 2.11, "rev-vdW-DF2": 2.07, "HSE06": 2.37}, {"member": "Cl", "r²SCAN+rVV10": 1.54, "RPBE": 1.56, "rev-vdW-DF2": 1.39, "HSE06": 1.6}, {"member": "Br", "r²SCAN+rVV10": 2.07, "RPBE": 2.0, "rev-vdW-DF2": 1.83, "HSE06": 2.15}], "agreement": {"margin": 0.03, "all methods": {"on_each_member's_sign": {"agree": 3, "disagree": 0}, "on_each_pair's_order": {"agree": 3, "disagree": 0}}, "RPBE against r²SCAN+rVV10": {"on_each_member's_sign": {"agree": 3, "disagree": 0}, "on_each_pair's_order": {"agree": 3, "disagree": 0}, "mean_difference": -0.0467, "mean_absolute_difference_as_percent_of_the_mean_size": 3.1, "mean_absolute_difference_in_changes_between_members_as_percent_of_their_mean_size": 16.7}, "rev-vdW-DF2 against r²SCAN+rVV10": {"on_each_member's_sign": {"agree": 3, "disagree": 0}, "on_each_pair's_order": {"agree": 3, "disagree": 0}, "mean_difference": -0.173, "mean_absolute_difference_as_percent_of_the_mean_size": 9.0, "mean_absolute_difference_in_changes_between_members_as_percent_of_their_mean_size": 16.7}, "HSE06 against r²SCAN+rVV10": {"on_each_member's_sign": {"agree": 3, "disagree": 0}, "on_each_pair's_order": {"agree": 3, "disagree": 0}, "mean_difference": 0.103, "mean_absolute_difference_as_percent_of_the_mean_size": 5.3, "mean_absolute_difference_in_changes_between_members_as_percent_of_their_mean_size": 16.7}}}, {"quantity": "the energy to take off ZrX₄(g), in eV", "methods_and_checks": ["r²SCAN+rVV10. Each value is one local removal from the lowest structure that a search found, with ligands from within 5 Å. What stays behind was only relaxed, so a value is an upper bound, and can jump by several eV between members with the atom that was within reach and how well its hole heals. All the methods share those structures, so their agreement doesn't make such a jump a trend in etching. None has been checked against a measurement. RPBE, rev-vdW-DF2 and HSE06 are single points on the r²SCAN+rVV10 structures and lattice, and of those only rev-vdW-DF2 has dispersion. The cell keeps the untreated lattice, so a modified layer can be strained. Energies have no zero-point, thermal or spin–orbit terms, and none is a barrier."], "members": [{"member": "F", "note": "Bonds cut: 4 Zr–O and 6 Zr–F. It had 4 of its 4 ligands already.", "r²SCAN+rVV10": 4.0, "RPBE": 0.45, "rev-vdW-DF2": 3.03, "HSE06": 2.32}, {"member": "Cl", "note": "Bonds cut: 4 Zr–Cl. It had 4 of its 4 ligands, but by the net change it left 1 of those behind, and took 1 from other atoms.", "r²SCAN+rVV10": 1.13, "RPBE": -0.34, "rev-vdW-DF2": 0.9, "HSE06": 0.37}, {"member": "Br", "note": "Bonds cut: 2 Zr–Br. It had 4 of its 4 ligands already.", "r²SCAN+rVV10": 0.59, "RPBE": -1.32, "rev-vdW-DF2": 0.37, "HSE06": -0.44}], "agreement": {"margin": 0.03, "all methods": {"on_each_member's_sign": {"agree": 1, "disagree": 2}, "on_each_pair's_order": {"agree": 3, "disagree": 0}}, "RPBE against r²SCAN+rVV10": {"on_each_member's_sign": {"agree": 1, "disagree": 2}, "on_each_pair's_order": {"agree": 3, "disagree": 0}, "mean_difference": -2.31, "mean_absolute_difference_as_percent_of_the_mean_size": 121.2, "mean_absolute_difference_in_changes_between_members_as_percent_of_their_mean_size": 61.0}, "rev-vdW-DF2 against r²SCAN+rVV10": {"on_each_member's_sign": {"agree": 3, "disagree": 0}, "on_each_pair's_order": {"agree": 3, "disagree": 0}, "mean_difference": -0.473, "mean_absolute_difference_as_percent_of_the_mean_size": 24.8, "mean_absolute_difference_in_changes_between_members_as_percent_of_their_mean_size": 22.0}, "HSE06 against r²SCAN+rVV10": {"on_each_member's_sign": {"agree": 2, "disagree": 1}, "on_each_pair's_order": {"agree": 3, "disagree": 0}, "mean_difference": -1.16, "mean_absolute_difference_as_percent_of_the_mean_size": 60.7, "mean_absolute_difference_in_changes_between_members_as_percent_of_their_mean_size": 27.0}}}]}